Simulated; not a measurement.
{"formula": "AuSbPo", "space_group": "C2/c", "property": "orbital make-up of the electronic states", "method": {"name": "r²SCAN+rVV10, with Löwdin's projections of the states", "program": "our DFT code", "known_error": "In our tests on 61 crystals, our DFT code and VASP agreed within 0.05 eV on a centre and 1 point on a share nine times in ten, but another choice of orbitals often changes a share by 10 to 60% of itself, and typically moves a centre by 0.1 eV, or by 0.3 for an early metal's d and 0.7 for a metal's p."}, "notes": ["Our DFT code projects the states on free atoms' orbitals, made orthogonal by Löwdin's method, and our own script averages over energy, so counts and shares are approximate.", "A shell's centre is the mean energy of the middle 80% of its filled states, over all its element's atoms, and its marks are the means around their 10% and 90% points. Its count includes its share of the bonds, so a formally empty shell has one too.", "Energies are from the Fermi level, and states are counted down to −12 eV, or −17 for Sb 5s, Sb 5p and Po 6p. A shell may have gaps between its marks, so its centre is a mean and needn't be a level. Weight in a distant band can pull a mark far out, and the centre too.", "Densities of states are of both spins, and are converged to about 5%, except beside narrow peaks and in dips. Those at the Fermi level are averaged over about 0.1 eV, so beside a steep edge they take in its tail.", "The rest of the states lies in shells that aren't named, such as most elements' outer s, or in no orbital, as between the atoms. Most metals' empty p shells aren't projected on, so their neighbours' counts and shares take in part of that weight.", "These states are calculated without spin–orbit coupling, which would split Au 5d, Po 6p and Sb 5p.", "The remaining notes are on the crystal's structure and ground state.", "Nearly all the compounds of Po from which the hull is built are copies of like elements' compounds, so a missing competing phase is likelier than usual."], "caution": "The crystal's structure or ground state is in some doubt; see the notes after the results.", "values": {"filled_shells": {"Au 5d": {"electrons_per_atom": 9.6, "centre_eV": -4.77, "lower_mark_eV": -5.7, "upper_mark_eV": -3.4}, "Sb 5s": {"electrons_per_atom": 1.9, "centre_eV": -9.11, "lower_mark_eV": -11.1, "upper_mark_eV": -3.1}, "Sb 5p": {"electrons_per_atom": 3.2, "centre_eV": -3.21, "lower_mark_eV": -6.7, "upper_mark_eV": -0.8}, "Po 6p": {"electrons_per_atom": 4.2, "centre_eV": -2.93, "lower_mark_eV": -6.0, "upper_mark_eV": -0.7}}, "states_at_the_fermi_level_per_eV_per_atom": 0.048, "mean_states_per_eV_per_atom_in_ranges_from_the_fermi_level": {"−1.5 to 0 eV": 0.54, "−0.3 to 0 eV": 0.22, "0 to 0.3 eV": 0.078, "0 to 1.5 eV": 0.34}, "shares_at_the_fermi_level_percent": {"Po 6p": 55, "Sb 5p": 28, "Au 5d": 7, "Sb 5s": 2, "the rest": 7}, "states_at_the_fermi_level_per_eV_per_atom_of_its_element": {"Au 5d": 0.01, "Sb 5s": 0.004, "Sb 5p": 0.041, "Po 6p": 0.08}}, "structure": {"cell": {"a": 12.273, "b": 4.54, "c": 12.692, "beta": 106.39}, "sites": [["Au", "8f", 0.1237, 0.2287, 0.124], ["Sb", "8f", 0.0283, 0.2213, 0.9047], ["Po", "8f", 0.2006, 0.166, 0.3549]], "relaxed_in": "r²SCAN+rVV10", "starting_structure": "a guess, made by putting other elements into another crystal's structure, with its cell estimated from like compounds, by learned potentials and a fit to DFT's volumes"}, "ground_state": {"method": "r²SCAN+rVV10", "program": "our DFT code", "energy_above_hull_meV_per_atom": 0, "magnetic_order": "none"}, "notes_on_the_results": {"notes": ["Within 1.5 eV of the Fermi level the density of states, per eV and atom and averaged over about 0.1 eV, is highest (0.73) at −1.45 eV. Within 1.5 eV of the Fermi level it is lowest (0.042) at +0.05 eV.", "The remaining notes are on the crystal's structure and ground state.", "The ground state's bands, in r²SCAN+rVV10, touch or overlap only slightly, and that functional can close a real gap.", "Spin–orbit coupling takes the ground state's density of states at the Fermi level from 0.05 to 0.16 per eV per atom."]}, "run_times": {"this_property": ["Our DFT code, r²SCAN+rVV10 single point with density of states (12 atoms, 7×7×7 k-mesh, 16×16×16 k-mesh for the density of states): 13 min on 16 vCPUs (Intel Xeon)."]}}